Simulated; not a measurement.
{"material": "I-42d ZnGeP₂(110) on Fm-3m Na₂O(110)", "family": "junctions of semiconductors and insulators", "design": {"substrate": "Na2O", "film": "ZnGeP2", "fit": 1}, "method": "One abrupt interface between two stoichiometric slabs in vacuum, at 0 K, with the film strained to the substrate. Indices are on the axes of each space group's standard setting. Each crystal was relaxed beforehand in r²SCAN+rVV10 in VASP. The learned potential PET-MAD ranked its faces and endings, and with D3 chose the arrangement, and but for magnetic metals and some other magnets set the film's thinning and inner displacements and each slab's far face, which DFT holds as they are. r²SCAN+rVV10 in our DFT code (PAW, 480 eV, dipole correction) relaxed up to 6 Å on each side of the interface, and the same atoms of each slab alone, for up to three pairs of endings. The values are those of the pair with the highest work of separation less the cost of its two cuts, which is the potential's less what the bare slabs gain in DFT. Band edges are those of the unstrained bulk crystals in HSE06, plus any spin–orbit shift from r²SCAN in VASP, lined up by the atoms' potentials in each slab's middle, and followed to the interface along any field there.", "check_against_measurements": {"summary": "The valence offsets were compared with published measurements on 103 pairs, whatever face was measured, and the conduction offsets on 40, many of them derived from measured gaps. They were 0.91 and 0.93 eV off (root mean square). Half of the valence offsets were within 0.38 eV, but 19 missed by over 1 eV, and the worst by 3.9 eV. Sorted afterwards, those with a face that is said to be made neutral by a partly filled plane, or with a warning of a field, did no better than predicting no change, and those with a gap of over 6 eV were about 1.2 eV off. The work and the dipole are unchecked. About a fifth of the library was added after this comparison: most of its magnets, ordered alloys and semimetals, every crystal of over 24 atoms, and those with Pr, Nd or a noble gas.", "properties": {"valence offset": {"bar": "missed, with a mean error in a change of 0.92 eV, against a bar of 0.35 and 1.76 for predicting no change", "least_change_taken_as_resolved": "0.95 eV"}, "conduction offset": {"bar": "missed, with a mean error in a change of 0.70 eV, against a bar of 0.35 and 1.42 for predicting no change", "least_change_taken_as_resolved": "0.95 eV"}}}, "known_limit": "Our DFT code often warns that a k-mesh, which is shifted off Γ, lacks the crystal's symmetry. For 107 bulk crystals with that warning, the HSE06 gaps were within 0.1 eV of VASP's. Its effect on the slabs is untested.", "warnings": ["Nothing tests how far the two crystals would react in time, or whether this interface could be grown. Other faces, endings or oxygen contents can give very different values."], "substrate": {"formula": "Na2O", "space_group": "Fm-3m", "lattice_lengths_A": [5.461, 5.461, 5.461], "face": "(110)", "cells_in_the_ending": 1, "outer_planes_before_relaxing": "Na₂O, Na₂O at 1.9 Å", "on_the_relaxed_bare_face": "each element's outermost atom lies at a depth of 0.0 Å for Na and 0.2 Å for O", "hse06_gap_eV": 3.59, "r2scan_rvv10_gap_without_spin_orbit_coupling_eV": 2.64, "spin_orbit_coupling_included": false, "bare_ionisation_energy_eV": 4.87, "bare_electron_affinity_eV": 1.28}, "film": {"formula": "ZnGeP2", "space_group": "I-42d", "lattice_lengths_A": [5.432, 5.432, 10.681], "face": "(110)", "cells_in_the_ending": 1, "outer_planes_before_relaxing": "ZnGeP₂, ZnGeP₂ at 1.9 Å", "on_the_relaxed_bare_face": "each element's outermost atom lies at a depth of 0.0 Å for P, 0.7 Å for Zn and 0.7 Å for Ge", "note": "The lattice lengths are the unstrained crystal's, and the bare levels the strained film's.", "hse06_gap_eV": 1.87, "r2scan_rvv10_gap_without_spin_orbit_coupling_eV": 1.39, "spin_orbit_coupling_included": true, "bare_ionisation_energy_eV": 5.73, "bare_electron_affinity_eV": 3.86}, "fit": "1 cell of ZnGeP₂(110) on 2 of Na₂O(110), with [1-1-1] along [1-1-2], in 42.2 Å² and 108 atoms; the film is strained by +2.2% and +0.5% in the plane and −0.8% along its normal", "values": {"valence_offset_eV": 2.58, "conduction_offset_eV": 0.86, "work_of_separation_J_per_m2": 1.52, "shortest_distance_across_A": 1.88, "interface_dipole_eV": 3.44, "alignment": "staggered (type II), with the lower conduction edge in Na₂O and the higher valence edge in ZnGeP₂"}, "standard_errors": {}, "definitions": {"valence_offset_eV": "The film's valence edge less the substrate's.", "conduction_offset_eV": "The film's conduction edge less the substrate's.", "work_of_separation_J_per_m2": "The energy to part the interface into two relaxed slabs, with the film still strained.", "shortest_distance_across_A": "The shortest distance between an atom of the substrate and one of the film.", "interface_dipole_eV": "How far joining raises the film's levels against the substrate's, from where a common vacuum level puts them."}, "search": ["the learned potential PET-MAD, with D3's dispersion, relaxed 32 placings, and has a work of separation of 1.76 J/m² for this one", "Na₂O ends, before relaxing and in one cell of its face, in Na₂O, Na₂O at 1.9 Å", "ZnGeP₂ ends, before relaxing and in one cell of its face, in ZnGeP₂, ZnGeP₂ at 1.9 Å"], "other_endings": [], "bonding": "shortest distance across 1.88 Å (Ge–O, the film's atom first); contacts within 1.17 times their covalent radii and 0.7 Å of both atoms' shortest: Ge–O 2.4 per nm² at 1.88 Å, Zn–O 2.4 per nm² at 2.07 Å, P–Na 9.5 per nm² at 2.58–2.76 Å", "structure": {"cell_A": [[3.862, 5.461, 0.0], [-3.862, 5.461, 0.0], [0.0, 0.0, 53.76]], "symbols": "Na Na O Na Na O Na Na O Na Na O Na Na O Na Na O Na Na O Na Na O Na Na O Na Na O Na Na O Na Na O Na Na O Na Na O Na Na O Na Na O Na Na O Na Na O Na Na O Na Na O P Zn Ge P P Zn Ge P P Zn Ge P P Zn Ge P P Zn Ge P P Zn Ge P P Zn Ge P P Zn Ge P P Zn Ge P P Zn Ge P P Zn Ge P P Zn Ge P", "substrate_atoms": 60, "positions_from_the_learned_potential_A": [[0.0, 3.99, 6.57], [0.0, 1.46, 6.57], [-1.93, 8.19, 6.73], [-1.93, 6.82, 8.55], [1.93, 4.1, 8.54], [0.0, 10.92, 8.46], [-0.0, 4.09, 10.46], [0.0, 1.37, 10.46], [-1.93, 8.19, 10.47], [-1.93, 6.83, 12.38], [1.93, 4.1, 12.38], [0.0, 0.0, 12.38], [-0.0, 4.1, 14.31], [0.0, 1.37, 14.31], [-1.93, 8.19, 14.31], [-1.93, 6.83, 16.24], [1.93, 4.1, 16.24], [0.0, 0.0, 16.24], [0.0, 4.1, 18.17], [-0.0, 1.37, 18.17], [1.93, 2.73, 18.17], [-1.91, 6.81, 20.02], [1.95, 4.08, 20.1], [0.0, 0.01, 20.16], [0.01, 4.12, 22.05], [0.0, 1.54, 21.82], [-1.92, 8.18, 21.99], [-1.92, 6.55, 23.57], [1.84, 3.94, 24.33], [-0.02, 10.79, 24.2], [0.0, 9.45, 6.57], [0.0, 6.93, 6.57], [-1.93, 2.73, 6.73], [1.93, 6.82, 8.55], [-1.93, 4.1, 8.54], [0.0, 5.46, 8.46], [-0.0, 9.55, 10.46], [0.0, 6.83, 10.46], [-1.93, 2.73, 10.47], [1.93, 6.83, 12.38], [-1.93, 4.1, 12.38], [0.0, 5.46, 12.38], [-0.0, 9.56, 14.31], [0.0, 6.83, 14.31], [1.93, 8.19, 14.31], [1.93, 6.83, 16.24], [-1.93, 4.1, 16.24], [0.0, 5.46, 16.24], [-0.0, 9.56, 18.17], [0.0, 6.83, 18.17], [1.93, 8.19, 18.17], [1.91, 6.8, 20.02], [-1.94, 4.09, 20.1], [0.0, 5.46, 20.12], [-0.01, 9.55, 22.14], [0.01, 6.91, 21.89], [1.93, 8.19, 22.02], [1.92, 6.56, 23.59], [-1.81, 3.92, 24.31], [0.01, 5.36, 23.91], [-0.07, 10.14, 47.19], [-2.04, 3.54, 46.51], [2.0, 3.58, 46.47], [0.02, 4.67, 46.96], [-1.97, 7.26, 45.01], [-0.03, 0.4, 45.09], [-0.03, 5.94, 45.01], [1.91, 7.26, 44.96], [-0.04, 4.56, 43.09], [1.89, 3.19, 43.07], [-1.95, 3.19, 43.07], [-0.01, 10.01, 43.08], [1.92, 7.27, 41.19], [-0.03, 5.91, 41.17], [-0.03, 0.45, 41.17], [-1.98, 7.27, 41.16], [-0.05, 10.0, 39.28], [-1.96, 3.18, 39.27], [1.9, 3.18, 39.27], [-0.02, 4.54, 39.25], [-1.95, 7.27, 37.38], [-0.03, 0.45, 37.36], [-0.03, 5.91, 37.36], [1.88, 7.27, 37.35], [-0.05, 4.54, 35.47], [1.9, 3.18, 35.46], [-1.96, 3.18, 35.46], [-0.02, 10.0, 35.44], [1.92, 7.27, 33.57], [-0.03, 5.91, 33.55], [-0.03, 0.45, 33.55], [-1.98, 7.27, 33.54], [-0.05, 10.0, 31.66], [-1.96, 3.18, 31.65], [1.9, 3.18, 31.65], [-0.02, 4.54, 31.63], [-1.95, 7.26, 29.79], [-0.03, 0.42, 29.68], [-0.02, 5.91, 29.7], [1.9, 7.26, 29.77], [-0.02, 4.54, 27.79], [1.9, 3.18, 27.91], [-1.94, 3.2, 27.91], [-0.02, 9.97, 27.75], [1.96, 7.27, 26.08], [-0.05, 5.99, 25.82], [0.06, 0.57, 25.93], [-1.95, 7.32, 26.04]], "relaxed_positions_A": [[0.0, 3.99, 6.57], [0.0, 1.46, 6.57], [-1.93, 8.19, 6.73], [-1.93, 6.82, 8.55], [1.93, 4.1, 8.54], [0.0, 10.92, 8.46], [-0.0, 4.09, 10.46], [0.0, 1.37, 10.46], [-1.93, 8.19, 10.47], [-1.93, 6.83, 12.38], [1.93, 4.1, 12.38], [0.0, 0.0, 12.38], [0.0, 4.1, 14.31], [0.0, 1.37, 14.31], [-1.93, 8.19, 14.31], [-1.93, 6.83, 16.24], [1.93, 4.1, 16.24], [0.0, 0.0, 16.24], [0.0, 4.1, 18.17], [0.0, 1.37, 18.17], [1.93, 2.73, 18.17], [-1.92, 6.79, 20.03], [1.95, 4.07, 20.13], [-0.01, -0.01, 20.14], [0.04, 4.05, 22.19], [0.0, 1.44, 21.88], [-1.92, 8.11, 21.94], [-1.89, 6.69, 23.67], [1.81, 4.17, 24.73], [-0.02, 10.86, 24.3], [0.0, 9.45, 6.57], [0.0, 6.93, 6.57], [-1.93, 2.73, 6.73], [1.93, 6.82, 8.55], [-1.93, 4.1, 8.54], [0.0, 5.46, 8.46], [-0.0, 9.55, 10.46], [0.0, 6.83, 10.46], [-1.93, 2.73, 10.47], [1.93, 6.83, 12.38], [-1.93, 4.1, 12.38], [0.0, 5.46, 12.38], [0.0, 9.56, 14.31], [0.0, 6.83, 14.31], [1.93, 8.19, 14.31], [1.93, 6.83, 16.24], [-1.93, 4.1, 16.24], [0.0, 5.46, 16.24], [0.0, 9.56, 18.17], [0.0, 6.83, 18.17], [1.93, 8.19, 18.17], [1.92, 6.8, 20.04], [-1.94, 4.08, 20.17], [0.01, 5.44, 20.1], [-0.04, 9.48, 22.3], [0.0, 6.82, 21.91], [1.93, 8.15, 22.01], [1.9, 6.67, 23.69], [-1.81, 4.09, 24.56], [0.01, 5.43, 24.0], [-0.06, 10.17, 47.31], [-2.03, 3.58, 46.63], [2.01, 3.62, 46.6], [0.03, 4.71, 47.09], [-1.96, 7.3, 45.14], [-0.02, 0.44, 45.21], [-0.03, 5.98, 45.13], [1.92, 7.3, 45.08], [-0.04, 4.6, 43.21], [1.9, 3.23, 43.19], [-1.94, 3.22, 43.2], [-0.0, 10.04, 43.2], [1.92, 7.31, 41.31], [-0.02, 5.95, 41.3], [-0.02, 0.49, 41.29], [-1.97, 7.31, 41.28], [-0.04, 10.04, 39.4], [-1.95, 3.22, 39.39], [1.91, 3.22, 39.39], [-0.01, 4.58, 39.38], [-1.94, 7.31, 37.5], [-0.02, 0.49, 37.48], [-0.02, 5.95, 37.48], [1.89, 7.31, 37.47], [-0.04, 4.58, 35.59], [1.91, 3.22, 35.58], [-1.95, 3.22, 35.58], [-0.01, 10.04, 35.56], [1.92, 7.31, 33.69], [-0.02, 5.95, 33.67], [-0.02, 0.49, 33.67], [-1.97, 7.31, 33.66], [-0.04, 10.04, 31.78], [-1.95, 3.22, 31.77], [1.91, 3.22, 31.77], [-0.01, 4.58, 31.75], [-1.94, 7.29, 29.91], [-0.03, 0.46, 29.82], [-0.02, 5.95, 29.84], [1.9, 7.29, 29.89], [-0.02, 4.58, 27.91], [1.91, 3.22, 28.06], [-1.95, 3.24, 28.04], [-0.02, 10.02, 27.86], [1.95, 7.33, 26.19], [-0.07, 6.06, 25.97], [0.07, 0.63, 26.05], [-1.96, 7.39, 26.15]], "largest_force_eV_per_A": 0.028}, "run_times": ["structure search with the learned potential PET-MAD and D3 (108 atoms): 254 s on 16 vCPUs (AMD EPYC).", "r²SCAN+rVV10 potentials and edges of a bulk crystal in our DFT code, 2 runs (3 to 8 atoms): 5 to 9 s each on 16 vCPUs (AMD EPYC).", "HSE06 band edges of a bulk crystal in our DFT code, 2 runs (3 to 8 atoms): 6 to 21 s each on 16 vCPUs (AMD EPYC, Intel Xeon).", "r²SCAN+rVV10 relaxation of a slab in our DFT code, 3 runs (48 to 108 atoms): 41 to 679 s each on 16 vCPUs (AMD EPYC, Intel Xeon).", "r²SCAN+rVV10 single point of a slab in our DFT code, 3 runs (48 to 108 atoms): 21 to 145 s each on 16 vCPUs (AMD EPYC, Intel Xeon)."]}